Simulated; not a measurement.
{"series": "Adsorption of XeF2 on rutile TiO₂(110)", "what_changes": "how the surface is ended", "about": "These values are gathered from the members' own records, and the series may have further members that aren't given here. A pair of members is compared in the methods that have both. The methods disagree on it if two put it in opposite orders, each by more than any stated margin, and it's otherwise too close to tell if one is within that margin. Signs are counted likewise. A percentage is null where the mean size is within the margin. Agreement between methods doesn't show that they're right.", "quantities": [{"quantity": "adsorption energy, in eV", "methods_and_checks": ["Plane-wave PAW DFT, with one adsorbate in a periodic slab's cell. A learned potential proposed the poses, r²SCAN+rVV10 relaxed the best, and the other functionals took its lowest structure, which they relaxed again on metals and left as it was elsewhere, so another form may be lower in them. Each value is for the lowest structure found in which the adsorbate stays whole, counted from the clean slab and the free adsorbate, and is negative for binding. A member that reacted in every start, or in effect in its lowest structure, is missing. Reactions weren't searched for and no barrier was calculated, so a member with no remark on a lower product may be only metastable too. Members can also differ in their cell, as each one's coverage shows, and unlike surfaces in their slab's thickness and in how fully they're ended."], "members": [{"member": "bare rutile TiO₂(110)", "note": "0.9 per nm²; F bonded to the surface's Ti at 2.14 Å; the search also met a lower product of a reaction, at -1.92 eV in r²SCAN+rVV10; its class is unchecked against measurements", "r²SCAN+rVV10": -0.96, "rev-vdW-DF2": -0.76, "RPBE-D3": -0.62, "HSE06-D3": -0.95, "ωB97M-V": -1.01}, {"member": "chlorinated rutile TiO₂(110), with 2.6 terminal Cl and 2.6 bridging Cl per nm²", "note": "0.9 per nm²; F bonded to the surface's Ti at 2.09 Å; the search also met a lower product of a reaction, at -3.77 eV in r²SCAN+rVV10; its class is unchecked against measurements", "r²SCAN+rVV10": -1.09, "rev-vdW-DF2": -0.87, "RPBE-D3": -0.69, "HSE06-D3": -1.1, "ωB97M-V": -1.2}, {"member": "fluorinated rutile TiO₂(110), with 5.2 terminal F and 5.2 bridging F per nm²", "note": "0.9 per nm²; no bond to the surface; counted from a metastable form of the clean slab; its class is unchecked against measurements", "r²SCAN+rVV10": -0.32, "rev-vdW-DF2": -0.22, "RPBE-D3": -0.19, "HSE06-D3": -0.33, "ωB97M-V": -0.32}], "agreement": {"margin": 0.05, "all methods": {"on_each_member's_sign": {"agree": 3, "disagree": 0}, "on_each_pair's_order": {"agree": 3, "disagree": 0}}, "rev-vdW-DF2 against r²SCAN+rVV10": {"on_each_member's_sign": {"agree": 3, "disagree": 0}, "on_each_pair's_order": {"agree": 3, "disagree": 0}, "mean_difference": 0.173, "mean_absolute_difference_as_percent_of_the_mean_size": 21.9, "mean_absolute_difference_in_changes_between_members_as_percent_of_their_mean_size": 15.6}, "RPBE-D3 against r²SCAN+rVV10": {"on_each_member's_sign": {"agree": 3, "disagree": 0}, "on_each_pair's_order": {"agree": 3, "disagree": 0}, "mean_difference": 0.29, "mean_absolute_difference_as_percent_of_the_mean_size": 36.7, "mean_absolute_difference_in_changes_between_members_as_percent_of_their_mean_size": 35.1}, "HSE06-D3 against r²SCAN+rVV10": {"on_each_member's_sign": {"agree": 3, "disagree": 0}, "on_each_pair's_order": {"agree": 3, "disagree": 0}, "mean_difference": -0.00333, "mean_absolute_difference_as_percent_of_the_mean_size": 1.3, "mean_absolute_difference_in_changes_between_members_as_percent_of_their_mean_size": 2.6}, "ωB97M-V against r²SCAN+rVV10": {"on_each_member's_sign": {"agree": 3, "disagree": 0}, "on_each_pair's_order": {"agree": 3, "disagree": 0}, "mean_difference": -0.0533, "mean_absolute_difference_as_percent_of_the_mean_size": 6.8, "mean_absolute_difference_in_changes_between_members_as_percent_of_their_mean_size": 14.3}}}]}